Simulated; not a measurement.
{"formula": "CeCm4O10", "space_group": "I4/mmm", "property": "band gap", "method": {"name": "HSE06, without phonons or spin–orbit coupling", "program": "dft"}, "notes": ["HSE06 exaggerates a metal's splitting of the spins, and can make a half-metal of one that really has no such gap, or no moments.", "The calculation keeps the crystal's symmetry, so it could miss a gap that needs orbitals or charges to order, or atoms to pair.", "The remaining notes are on the crystal's structure and ground state.", "Nearly all the compounds of Cm from which the hull is built are copies of like elements' compounds, so a missing competing phase is likelier than usual.", "r²SCAN leaves the 4f electron of trivalent Ce at the Fermi level, which can make an insulator a metal. A partly filled 4f shell has several states in r²SCAN, and a calculation can end in one that is up to 0.1 eV per atom above the lowest.", "A partly filled 5f shell has several states in r²SCAN, and a calculation can end in one that is up to 0.1 eV per atom above the lowest, with another gap and another ranking of the magnetic orders.", "The ground state's moments on curium are the spins alone, without the orbital moments that spin–orbit coupling brings. The real moments on curium, and their order, may be quite different, or they may vanish.", "r²SCAN can choose the wrong magnetic order in a metal."], "caution": "Some of these results are doubtful; see the notes after them.", "structure": {"cell": {"a": 3.835, "c": 27.079}, "sites": [["Ce", "2a", 0, 0, 0], ["Cm", "4e", 0, 0, 0.2], ["Cm", "4e", 0, 0, 0.4004], ["O", "4d", 0, 0.5, 0.25], ["O", "8g", 0, 0.5, 0.0502], ["O", "8g", 0, 0.5, 0.1503]], "relaxed_in": "r²SCAN", "starting_structure": "a guess, made by putting other elements into another crystal's structure, with its cell estimated from like compounds, by learned potentials and a fit to DFT's volumes"}, "values": {"band_gap_eV": 0.0, "gap_of_one_spin_eV": 3.95}, "ground_state": {"method": "r²SCAN", "program": "dft", "energy_above_hull_meV_per_atom": 4, "band_gap_eV": 0.0, "band_gap_with_spin_orbit_eV": 0.0, "magnetic_order": "ferromagnetic", "kind_of_order_is_decided_in_this_method": false}, "notes_on_the_results": {"notes": ["It is a half-metal in HSE06: the minority spin has a gap of 3.95 eV, with the Fermi level about 1.2 eV above the gap's lower edge.", "In r²SCAN it is a half-metal too.", "The remaining notes are on the crystal's structure and ground state.", "The magnetic order is undecided, since the lowest states are too close to rank with confidence.", "r²SCAN puts the filled 5f levels of curium too high and the empty ones too low, which can close a gap, and then makes its magnetic order unreliable. Such salts are usually insulators, so the real crystal may well have a gap."], "on_the_method": {"known_error": "In our tests HSE06 and r²SCAN disagreed on which magnets are half-metals, as on Co₂MnSi and Co₂FeSi, and we have no test of one spin's gap against measurement."}}, "run_times": {"this_property": ["HSE06 single point with band energies, 2 runs (15 atoms, 81 k-points, bands at 9 k-points, spin-polarised): 12 min each on 16 vCPUs (Intel Xeon).", "PBEsol+U single point, 3 runs (15 atoms, 25 k-points, spin-polarised): 14 to 18 s each on 4 vCPUs (Intel Xeon), summing to 50 s.", "PBEsol+U search for the lowest filling of the orbitals (15 atoms, 25 k-points, spin-polarised, light settings): 20 s on 4 vCPUs (Intel Xeon).", "Together these used 6.6 vCPU-hours."]}}